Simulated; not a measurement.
{"series": "Diffusion of Ru in place of Si, with one Si vacancy, along grain boundaries of CoSi2 (fluorite)", "what_changes": "the boundary", "about": "These values are gathered from the members' own records, and the series may have further members that aren't given here. A pair of members is compared in the methods that have both. The methods disagree on it if two put it in opposite orders, each by more than any stated margin, and it's otherwise too close to tell if one is within that margin. Signs are counted likewise. A percentage is null where the mean size is within the margin. Agreement between methods doesn't show that they're right.", "quantities": [{"quantity": "migration barrier in the easiest direction, in eV", "methods_and_checks": ["r²SCAN forms and saddles in the DFT code, from a learned potential's search, with the other methods as single points on those structures, scaled to their own lattices. They're at 0 K, with one defect in a small periodic cell. Each migration barrier counts from the lowest state in its own cell, so a boundary that binds the mover can have a higher one than the crystal and still carry more. A migration barrier leaves out the cost of forming the defect. Antisites weren't sought beside a guest, while one of the host's own defects stands for any small group that was found with that atom less or more. Too few measurements could be compared to pass or fail our migration barriers in conducting compounds. The mean error of r²SCAN was 1.56 eV for 3 loosely measured activation energies of guests in films of TiN (205% of their size, with all of ours too high). Such measurements disagree widely, and a film may have open gaps between its grains. "], "members": [{"member": "Σ11 (113)[1-10] symmetric tilt boundary", "note": "For Ru in place of Si, with one Si vacancy, at the boundary: its route along [1-10] passes a form with an atom on another element's site, and such routes weren't sought systematically. At the boundary a lone Si vacancy's lowest form has antisites in r²SCAN. Those weren't sought systematically beside the guest, so the pair may be only metastable, and its values don't compare with that vacancy's.", "r²SCAN": 2.37, "PBEsol": 2.27, "RPBE": 2.17}, {"member": "Σ5 (310)[001] symmetric tilt boundary", "note": "For Ru in place of Si, with one Si vacancy, at the boundary: in this narrow cell it can travel through its periodic image, by a closed row of displaced atoms or by leaving a part of itself behind, which is no lone defect's route. Such forms, and the hops whose proposed paths do so, were set aside. For Ru in place of Si, with one Si vacancy, at the boundary: its route along [001] passes a form with an atom on another element's site, and such routes weren't sought systematically. At the boundary a lone Si vacancy's lowest form has antisites in r²SCAN. Those weren't sought systematically beside the guest, so the pair may be only metastable, and its values don't compare with that vacancy's.", "r²SCAN": 2.54, "PBEsol": 2.38, "RPBE": 2.18}], "agreement": {"margin": 0.05, "all methods": {"on_each_member's_sign": {"agree": 2, "disagree": 0}, "on_each_pair's_order": {"agree": 0, "disagree": 0, "too_close_to_tell": 1}}, "PBEsol against r²SCAN": {"on_each_member's_sign": {"agree": 2, "disagree": 0}, "on_each_pair's_order": {"agree": 1, "disagree": 0}, "mean_difference": -0.13, "mean_absolute_difference_as_percent_of_the_mean_size": 5.3, "mean_absolute_difference_in_changes_between_members_as_percent_of_their_mean_size": 35.3}, "RPBE against r²SCAN": {"on_each_member's_sign": {"agree": 2, "disagree": 0}, "on_each_pair's_order": {"agree": 0, "disagree": 0, "too_close_to_tell": 1}, "mean_difference": -0.28, "mean_absolute_difference_as_percent_of_the_mean_size": 11.4, "mean_absolute_difference_in_changes_between_members_as_percent_of_their_mean_size": 94.1}}}, {"quantity": "segregation energy of the lowest state, in eV (negative where it's bound)", "methods_and_checks": ["r²SCAN forms and saddles in the DFT code, from a learned potential's search, with the other methods as single points on those structures, scaled to their own lattices. They're at 0 K, with one defect in a small periodic cell. Each migration barrier counts from the lowest state in its own cell, so a boundary that binds the mover can have a higher one than the crystal and still carry more. A migration barrier leaves out the cost of forming the defect. Antisites weren't sought beside a guest, while one of the host's own defects stands for any small group that was found with that atom less or more. Too few measurements could be compared to pass or fail our migration barriers in conducting compounds. The mean error of r²SCAN was 1.56 eV for 3 loosely measured activation energies of guests in films of TiN (205% of their size, with all of ours too high). Such measurements disagree widely, and a film may have open gaps between its grains. "], "members": [{"member": "Σ11 (113)[1-10] symmetric tilt boundary", "note": "For Ru in place of Si, with one Si vacancy, at the boundary: its route along [1-10] passes a form with an atom on another element's site, and such routes weren't sought systematically. For Ru in place of Si, with one Si vacancy, in the perfect crystal: its route in any direction passes a form with an atom on another element's site, and such routes weren't sought systematically. At the boundary a lone Si vacancy's lowest form has antisites in r²SCAN. Those weren't sought systematically beside the guest, so the pair may be only metastable, and its values don't compare with that vacancy's.", "r²SCAN": -2.85, "PBEsol": -2.93, "RPBE": -2.5}, {"member": "Σ5 (310)[001] symmetric tilt boundary", "note": "For Ru in place of Si, with one Si vacancy, at the boundary: in this narrow cell it can travel through its periodic image, by a closed row of displaced atoms or by leaving a part of itself behind, which is no lone defect's route. Such forms, and the hops whose proposed paths do so, were set aside. For Ru in place of Si, with one Si vacancy, at the boundary: its route along [001] passes a form with an atom on another element's site, and such routes weren't sought systematically. For Ru in place of Si, with one Si vacancy, in the perfect crystal: its route in any direction passes a form with an atom on another element's site, and such routes weren't sought systematically. At the boundary a lone Si vacancy's lowest form has antisites in r²SCAN. Those weren't sought systematically beside the guest, so the pair may be only metastable, and its values don't compare with that vacancy's.", "r²SCAN": -2.67, "PBEsol": -2.53, "RPBE": -2.24}], "agreement": {"margin": 0.05, "all methods": {"on_each_member's_sign": {"agree": 2, "disagree": 0}, "on_each_pair's_order": {"agree": 1, "disagree": 0}}, "PBEsol against r²SCAN": {"on_each_member's_sign": {"agree": 2, "disagree": 0}, "on_each_pair's_order": {"agree": 1, "disagree": 0}, "mean_difference": 0.03, "mean_absolute_difference_as_percent_of_the_mean_size": 4.0, "mean_absolute_difference_in_changes_between_members_as_percent_of_their_mean_size": 122.2}, "RPBE against r²SCAN": {"on_each_member's_sign": {"agree": 2, "disagree": 0}, "on_each_pair's_order": {"agree": 1, "disagree": 0}, "mean_difference": 0.39, "mean_absolute_difference_as_percent_of_the_mean_size": 14.1, "mean_absolute_difference_in_changes_between_members_as_percent_of_their_mean_size": 44.4}}}, {"quantity": "migration barrier in the easiest direction less the perfect crystal's, in eV", "methods_and_checks": ["r²SCAN forms and saddles in the DFT code, from a learned potential's search, with the other methods as single points on those structures, scaled to their own lattices. They're at 0 K, with one defect in a small periodic cell. Each migration barrier counts from the lowest state in its own cell, so a boundary that binds the mover can have a higher one than the crystal and still carry more. A migration barrier leaves out the cost of forming the defect. Antisites weren't sought beside a guest, while one of the host's own defects stands for any small group that was found with that atom less or more. Too few measurements could be compared to pass or fail our migration barriers in conducting compounds. The mean error of r²SCAN was 1.56 eV for 3 loosely measured activation energies of guests in films of TiN (205% of their size, with all of ours too high). Such measurements disagree widely, and a film may have open gaps between its grains. "], "members": [{"member": "Σ11 (113)[1-10] symmetric tilt boundary", "note": "For Ru in place of Si, with one Si vacancy, at the boundary: its route along [1-10] passes a form with an atom on another element's site, and such routes weren't sought systematically. For Ru in place of Si, with one Si vacancy, in the perfect crystal: its route in any direction passes a form with an atom on another element's site, and such routes weren't sought systematically. At the boundary a lone Si vacancy's lowest form has antisites in r²SCAN. Those weren't sought systematically beside the guest, so the pair may be only metastable, and its values don't compare with that vacancy's.", "r²SCAN": 0.42, "PBEsol": 0.51, "RPBE": 0.49}, {"member": "Σ5 (310)[001] symmetric tilt boundary", "note": "For Ru in place of Si, with one Si vacancy, at the boundary: in this narrow cell it can travel through its periodic image, by a closed row of displaced atoms or by leaving a part of itself behind, which is no lone defect's route. Such forms, and the hops whose proposed paths do so, were set aside. For Ru in place of Si, with one Si vacancy, at the boundary: its route along [001] passes a form with an atom on another element's site, and such routes weren't sought systematically. For Ru in place of Si, with one Si vacancy, in the perfect crystal: its route in any direction passes a form with an atom on another element's site, and such routes weren't sought systematically. At the boundary a lone Si vacancy's lowest form has antisites in r²SCAN. Those weren't sought systematically beside the guest, so the pair may be only metastable, and its values don't compare with that vacancy's.", "r²SCAN": 0.59, "PBEsol": 0.62, "RPBE": 0.51}], "agreement": {"margin": 0.05, "all methods": {"on_each_member's_sign": {"agree": 2, "disagree": 0}, "on_each_pair's_order": {"agree": 0, "disagree": 0, "too_close_to_tell": 1}}, "PBEsol against r²SCAN": {"on_each_member's_sign": {"agree": 2, "disagree": 0}, "on_each_pair's_order": {"agree": 1, "disagree": 0}, "mean_difference": 0.06, "mean_absolute_difference_as_percent_of_the_mean_size": 11.9, "mean_absolute_difference_in_changes_between_members_as_percent_of_their_mean_size": 35.3}, "RPBE against r²SCAN": {"on_each_member's_sign": {"agree": 2, "disagree": 0}, "on_each_pair's_order": {"agree": 0, "disagree": 0, "too_close_to_tell": 1}, "mean_difference": -0.005, "mean_absolute_difference_as_percent_of_the_mean_size": 14.9, "mean_absolute_difference_in_changes_between_members_as_percent_of_their_mean_size": 88.2}}}, {"quantity": "activation energy of that mover's dilute flux in the easiest direction less the perfect crystal's, in eV (with the segregation energy counted)", "methods_and_checks": ["r²SCAN forms and saddles in the DFT code, from a learned potential's search, with the other methods as single points on those structures, scaled to their own lattices. They're at 0 K, with one defect in a small periodic cell. Each migration barrier counts from the lowest state in its own cell, so a boundary that binds the mover can have a higher one than the crystal and still carry more. A migration barrier leaves out the cost of forming the defect. Antisites weren't sought beside a guest, while one of the host's own defects stands for any small group that was found with that atom less or more. Too few measurements could be compared to pass or fail our migration barriers in conducting compounds. The mean error of r²SCAN was 1.56 eV for 3 loosely measured activation energies of guests in films of TiN (205% of their size, with all of ours too high). Such measurements disagree widely, and a film may have open gaps between its grains. "], "members": [{"member": "Σ11 (113)[1-10] symmetric tilt boundary", "note": "For Ru in place of Si, with one Si vacancy, at the boundary: its route along [1-10] passes a form with an atom on another element's site, and such routes weren't sought systematically. For Ru in place of Si, with one Si vacancy, in the perfect crystal: its route in any direction passes a form with an atom on another element's site, and such routes weren't sought systematically. At the boundary a lone Si vacancy's lowest form has antisites in r²SCAN. Those weren't sought systematically beside the guest, so the pair may be only metastable, and its values don't compare with that vacancy's.", "r²SCAN": -2.43, "PBEsol": -2.42, "RPBE": -2.01}, {"member": "Σ5 (310)[001] symmetric tilt boundary", "note": "For Ru in place of Si, with one Si vacancy, at the boundary: in this narrow cell it can travel through its periodic image, by a closed row of displaced atoms or by leaving a part of itself behind, which is no lone defect's route. Such forms, and the hops whose proposed paths do so, were set aside. For Ru in place of Si, with one Si vacancy, at the boundary: its route along [001] passes a form with an atom on another element's site, and such routes weren't sought systematically. For Ru in place of Si, with one Si vacancy, in the perfect crystal: its route in any direction passes a form with an atom on another element's site, and such routes weren't sought systematically. At the boundary a lone Si vacancy's lowest form has antisites in r²SCAN. Those weren't sought systematically beside the guest, so the pair may be only metastable, and its values don't compare with that vacancy's.", "r²SCAN": -2.09, "PBEsol": -1.91, "RPBE": -1.74}], "agreement": {"margin": 0.05, "all methods": {"on_each_member's_sign": {"agree": 2, "disagree": 0}, "on_each_pair's_order": {"agree": 1, "disagree": 0}}, "PBEsol against r²SCAN": {"on_each_member's_sign": {"agree": 2, "disagree": 0}, "on_each_pair's_order": {"agree": 1, "disagree": 0}, "mean_difference": 0.095, "mean_absolute_difference_as_percent_of_the_mean_size": 4.2, "mean_absolute_difference_in_changes_between_members_as_percent_of_their_mean_size": 50.0}, "RPBE against r²SCAN": {"on_each_member's_sign": {"agree": 2, "disagree": 0}, "on_each_pair's_order": {"agree": 1, "disagree": 0}, "mean_difference": 0.385, "mean_absolute_difference_as_percent_of_the_mean_size": 17.0, "mean_absolute_difference_in_changes_between_members_as_percent_of_their_mean_size": 20.6}}}]}